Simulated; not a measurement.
{"series": "Ordered monolayers: R–NH₂ → RNH₂*; bare hexagonal La₂O₃(0001); 3.74 molecules per nm²", "what_changes": "the tail", "about": "These values are gathered from the members' own records, and the series may have further members that aren't given here. A pair of members is compared in the methods that have both. The methods disagree on it if two put it in opposite orders, each by more than any stated margin, and it's otherwise too close to tell if one is within that margin. Signs are counted likewise. A percentage is null where the mean size is within the margin. Agreement between methods doesn't show that they're right.", "quantities": [{"quantity": "the energy of the equation, per molecule, in eV", "methods_and_checks": ["Plane-wave PAW DFT in VASP 6.6.1, at 0 K with no vibrations. rev-vdW-DF2 relaxed the structures, and r²SCAN+rVV10, optB88-vdW and BEEF-vdW are single points on those. These calculations missed our marks against measured monolayers, as their changes of work function are off by 69 to 87%, mostly too negative, and their energies are unchecked. A second, harder search of 55 random layers found a packing over 0.1 eV lower for 3 of them, by up to 0.3 eV (16%). It moved their changes of work function, which depend strongly on the packing, by about 0.14 eV (12%) on average, and by up to 1.6 eV."], "members": [{"member": "R = butyl", "rev-vdW-DF2": -0.98, "r²SCAN+rVV10": -1.06, "optB88-vdW": -1.18, "BEEF-vdW": -0.7}, {"member": "R = phenyl", "rev-vdW-DF2": -0.99, "r²SCAN+rVV10": -1.09, "optB88-vdW": -1.19, "BEEF-vdW": -0.73}, {"member": "R = octyl", "rev-vdW-DF2": -1.29, "r²SCAN+rVV10": -1.36, "optB88-vdW": -1.62, "BEEF-vdW": -0.92}, {"member": "R = 1H,1H,2H,2H-perfluorodecyl", "rev-vdW-DF2": -1.33, "r²SCAN+rVV10": -1.57, "optB88-vdW": -1.91, "BEEF-vdW": -1.38}, {"member": "R = dodecyl", "rev-vdW-DF2": -1.64, "r²SCAN+rVV10": -1.72, "optB88-vdW": -2.11, "BEEF-vdW": -1.18}, {"member": "R = octadecyl", "rev-vdW-DF2": -2.17, "r²SCAN+rVV10": -2.26, "optB88-vdW": -2.85, "BEEF-vdW": -1.56}], "agreement": {"margin": 0.1, "all methods": {"on_each_member's_sign": {"agree": 6, "disagree": 0}, "on_each_pair's_order": {"agree": 12, "disagree": 1, "too_close_to_tell": 2}}, "r²SCAN+rVV10 against rev-vdW-DF2": {"on_each_member's_sign": {"agree": 6, "disagree": 0}, "on_each_pair's_order": {"agree": 13, "disagree": 0, "too_close_to_tell": 2}, "mean_difference": -0.11, "mean_absolute_difference_as_percent_of_the_mean_size": 7.9, "mean_absolute_difference_in_changes_between_members_as_percent_of_their_mean_size": 11.6}, "optB88-vdW against rev-vdW-DF2": {"on_each_member's_sign": {"agree": 6, "disagree": 0}, "on_each_pair's_order": {"agree": 13, "disagree": 0, "too_close_to_tell": 2}, "mean_difference": -0.41, "mean_absolute_difference_as_percent_of_the_mean_size": 29.3, "mean_absolute_difference_in_changes_between_members_as_percent_of_their_mean_size": 46.3}, "BEEF-vdW against rev-vdW-DF2": {"on_each_member's_sign": {"agree": 6, "disagree": 0}, "on_each_pair's_order": {"agree": 12, "disagree": 1, "too_close_to_tell": 2}, "mean_difference": 0.322, "mean_absolute_difference_as_percent_of_the_mean_size": 24.2, "mean_absolute_difference_in_changes_between_members_as_percent_of_their_mean_size": 50.3}}}, {"quantity": "the change of work function, in eV", "methods_and_checks": ["Plane-wave PAW DFT in VASP 6.6.1, at 0 K with no vibrations. rev-vdW-DF2 relaxed the structures, and r²SCAN+rVV10, optB88-vdW and BEEF-vdW are single points on those. These calculations missed our marks against measured monolayers, as their changes of work function are off by 69 to 87%, mostly too negative, and their energies are unchecked. A second, harder search of 55 random layers found a packing over 0.1 eV lower for 3 of them, by up to 0.3 eV (16%). It moved their changes of work function, which depend strongly on the packing, by about 0.14 eV (12%) on average, and by up to 1.6 eV."], "members": [{"member": "R = butyl", "rev-vdW-DF2": -1.2, "r²SCAN+rVV10": -1.17, "optB88-vdW": -1.2, "BEEF-vdW": -1.2}, {"member": "R = phenyl", "rev-vdW-DF2": -0.52, "r²SCAN+rVV10": -0.49, "optB88-vdW": -0.53, "BEEF-vdW": -0.51}, {"member": "R = octyl", "rev-vdW-DF2": -1.15, "r²SCAN+rVV10": -1.12, "optB88-vdW": -1.15, "BEEF-vdW": -1.15}, {"member": "R = 1H,1H,2H,2H-perfluorodecyl", "rev-vdW-DF2": -0.36, "r²SCAN+rVV10": -0.33, "optB88-vdW": -0.36, "BEEF-vdW": -0.33}, {"member": "R = dodecyl", "rev-vdW-DF2": -1.14, "r²SCAN+rVV10": -1.11, "optB88-vdW": -1.14, "BEEF-vdW": -1.13}, {"member": "R = octadecyl", "rev-vdW-DF2": -1.18, "r²SCAN+rVV10": -1.15, "optB88-vdW": -1.18, "BEEF-vdW": -1.17}], "agreement": {"margin": 0.3, "all methods": {"on_each_member's_sign": {"agree": 6, "disagree": 0}, "on_each_pair's_order": {"agree": 8, "disagree": 0, "too_close_to_tell": 7}}, "r²SCAN+rVV10 against rev-vdW-DF2": {"on_each_member's_sign": {"agree": 6, "disagree": 0}, "on_each_pair's_order": {"agree": 8, "disagree": 0, "too_close_to_tell": 7}, "mean_difference": 0.03, "mean_absolute_difference_as_percent_of_the_mean_size": 3.2, "mean_absolute_difference_in_changes_between_members_as_percent_of_their_mean_size": 0.0}, "optB88-vdW against rev-vdW-DF2": {"on_each_member's_sign": {"agree": 6, "disagree": 0}, "on_each_pair's_order": {"agree": 8, "disagree": 0, "too_close_to_tell": 7}, "mean_difference": -0.00167, "mean_absolute_difference_as_percent_of_the_mean_size": 0.2, "mean_absolute_difference_in_changes_between_members_as_percent_of_their_mean_size": 0.8}, "BEEF-vdW against rev-vdW-DF2": {"on_each_member's_sign": {"agree": 6, "disagree": 0}, "on_each_pair's_order": {"agree": 8, "disagree": 0, "too_close_to_tell": 7}, "mean_difference": 0.01, "mean_absolute_difference_as_percent_of_the_mean_size": 1.1, "mean_absolute_difference_in_changes_between_members_as_percent_of_their_mean_size": 2.9}}}]}